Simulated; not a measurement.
{"formula": "FrK5Cl6", "space_group": "C2/m", "property": "Bader charges", "method": {"name": "r²SCAN+rVV10, with Bader's analysis of the density", "program": "our DFT code", "known_error": "In our tests on over 100 crystals, our DFT code's and VASP's mean charges of an element differed by 0.01 e in the median, and by about 0.3 e at most, in perchlorates, where our DFT code's match a calculation with all the electrons."}, "notes": ["A Bader charge is not an oxidation state: in a salt it's usually smaller, and in an alloy it also counts how the atoms share the space.", "Our own script averages the atoms' charges, and gives any maximum of the density on a bond between two like atoms of a non-metal or metalloid to those atoms.", "The values leave out spin–orbit coupling.", "The remaining notes are on the crystal's structure and ground state.", "Nearly all the compounds of Fr from which the hull is built are copies of like elements' compounds, so a missing competing phase is likelier than usual.", "The gap of a halide in r²SCAN+rVV10 is typically 25 to 35% too narrow, by our tests."], "structure": {"cell": {"a": 7.847, "b": 13.566, "c": 7.822, "beta": 109.67}, "sites": [["Fr", "2a", 0, 0, 0], ["K", "2d", 0, 0.5, 0.5], ["K", "4g", 0, 0.3324, 0], ["K", "4h", 0, 0.1619, 0.5], ["Cl", "4i", 0.2678, 0, 0.7379], ["Cl", "8j", 0.234, 0.3218, 0.7386]], "relaxed_in": "r²SCAN+rVV10", "starting_structure": "a guess, made by putting other elements into another crystal's structure, with its cell estimated from like compounds, by learned potentials and a fit to DFT's volumes"}, "values": {"mean_charges_e": {"Fr": 0.85, "K": 0.85, "Cl": -0.85}, "mean_basin_volumes_Å3": {"Fr": 42.4, "K": 21.9, "Cl": 39.6}}, "ground_state": {"method": "r²SCAN+rVV10", "program": "our DFT code", "energy_above_hull_meV_per_atom": 29, "magnetic_order": "none"}, "run_times": {"this_property": ["Our DFT code, r²SCAN+rVV10 single point with Bader charges (12 atoms, 5×5×5 k-mesh): 22 s on 16 vCPUs (Intel Xeon)."]}}